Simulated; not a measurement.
{"formula": "LiEu3(SO4)4", "space_group": "Pm", "property": "magnetic ground state among collinear orders", "method": {"name": "r²SCAN", "program": "dft", "known_error": "On compounds whose moments are Eu's in our tests, it told rightly whether a magnet has a net moment or is an antiferromagnet in 40 of 65, gave a net moment to 25 of the 51 antiferromagnets, and gave moments to all 6 that have no magnetic order. Its competing phases and elements may have used any of our builds. Put on one zero, their energies agreed within 0.13 meV per atom in nine of ten, but about one magnetic run in fifty ended in another state."}, "notes": ["The moments are spins alone, and a site's is that within a sphere whose radius is about 0.4 of its atom's shortest bond.", "A label such as Eu1 counts that element's sites, in the structure's order.", "The polarisation is averaged over about 0.1 eV.", "Eu's filled 4f levels lie too high, and can add states of one spin at the Fermi level, so the polarisation may be far too large.", "r²SCAN puts Eu's filled 4f levels too high, which narrows the gap of a compound of divalent Eu or closes it, and its volume can be 5% too small.", "Without a U, r²SCAN can turn an insulating oxide or halide with moments into a metal.", "r²SCAN can choose the wrong magnetic order in a metal."], "caution": "Some of these results are doubtful; see the notes after them.", "values": {"magnetic_order": "ferrimagnetic", "kind_of_order_is_decided_in_this_method": false, "net_moment_μB_per_formula_unit": 6.67, "magnetisation_T": 0.26, "site_moments_μB": {"Eu1": 6.5, "Eu2": -6.51, "Eu3": 6.49}, "spin_polarisation_at_fermi_level_percent": 32, "list_of_orders": [{"order": "spins opposed in all of the Eu2–Eu3 pairs at 4.18 Å, none of the Eu1–Eu3 pairs at 4.37 Å, none of the Eu2–Eu3 pairs at 4.43 Å and none of the Eu2–Eu2 pairs at 5.35 Å", "energy_meV_per_magnetic_atom": -1.5}, {"order": "spins opposed in all of the Eu2–Eu3 pairs at 4.18 Å, all of the Eu1–Eu3 pairs at 4.37 Å, none of the Eu2–Eu3 pairs at 4.43 Å and none of the Eu2–Eu2 pairs at 5.35 Å", "energy_meV_per_magnetic_atom": -1.0}, {"order": "the ground state's order (spins opposed in all of the Eu2–Eu3 pairs at 4.18 Å, none of the Eu1–Eu3 pairs at 4.37 Å, all of the Eu2–Eu3 pairs at 4.43 Å and none of the Eu2–Eu2 pairs at 5.35 Å)", "energy_meV_per_magnetic_atom": -1.0}, {"order": "parallel spins", "energy_meV_per_magnetic_atom": 0}]}, "structure": {"cell": {"a": 6.749, "b": 5.349, "c": 8.196, "beta": 90.98}, "sites": [["Li", "1a", -0.0204, 0, 0.0107], ["Eu", "1a", 0.0777, 0, 0.5866], ["Eu", "1b", 0.3943, 0.5, 0.9697], ["Eu", "1b", 0.5886, 0.5, 0.4563], ["S", "1a", 0.4167, 0, 0.2153], ["S", "1a", 0.5653, 0, 0.7237], ["S", "1b", 0.0553, 0.5, 0.3441], ["S", "1b", 0.9193, 0.5, 0.8394], ["O", "1a", 0.278, 0, 0.0736], ["O", "1a", 0.3177, 0, 0.3735], ["O", "1a", 0.6728, 0, 0.8784], ["O", "1a", 0.6981, 0, 0.5809], ["O", "1b", 0.1475, 0.5, 0.1843], ["O", "1b", 0.2096, 0.5, 0.4772], ["O", "1b", 0.7687, 0.5, 0.9638], ["O", "1b", 0.8338, 0.5, 0.6734], ["O", "2c", 0.0517, 0.2763, 0.8555], ["O", "2c", 0.4343, 0.2254, 0.709], ["O", "2c", 0.5392, 0.2298, 0.2057], ["O", "2c", 0.9282, 0.2763, 0.3648]], "relaxed_in": "r²SCAN", "starting_structure": "a guess, made by putting other elements into another crystal's structure, and relaxing or resizing it with learned potentials"}, "ground_state": {"method": "r²SCAN", "program": "dft", "energy_above_hull_meV_per_atom": 0}, "notes_on_the_results": {"notes": ["By their coarse meshes of k-points, the list's energies can be several meV off.", "The magnetic order is undecided, since the lowest states are too close to rank with confidence. One of them has a net moment of 20.0 μB per formula unit, and the values are for another. Spins are opposed in all of the Eu2–Eu3 pairs at 4.18 Å and in none of the Eu1–Eu3 pairs at 4.37 Å.", "This is the lowest state found from 24 collinear starts. The list's distances and energies, per Eu, are from rougher runs with fewer k-points, on the structure relaxed from parallel spins. With the full k-points, and relaxed only where that promised a gain, this state lies 1.0 meV per Eu below parallel spins. Relaxing this order promised next to no gain, so its structure is the one to which the parallel start relaxed. The order that is lowest in the list ends 1.1 meV per Eu above this one. The list leaves out further states, from −1.0 up.", "The ground state's Fermi level lies less than 0.1 eV below a gap of about 3.8 eV, with 1 hole between them for every 24 atoms. A functional without exact exchange, or a high symmetry, can spread out a carrier that the real crystal traps. It isn't a half-metal: the minority spin has a gap of 3.88 eV, but the bands that touch have opposite spins."]}}